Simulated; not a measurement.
{"formula": "Ni8Au", "space_group": "I4/mmm", "property": "Bader charges", "method": {"name": "r²SCAN, with Bader's analysis of the density", "program": "our DFT code", "known_error": "In our tests on over 100 crystals, our DFT code's and VASP's mean charges of an element differed by 0.01 e in the median, and by about 0.3 e at most, in perchlorates, where our DFT code's match a calculation with all the electrons."}, "notes": ["A Bader charge is not an oxidation state: in a salt it's usually smaller, and in an alloy it also counts how the atoms share the space.", "Our own script averages the atoms' charges, and gives any maximum of the density on a bond between two like atoms of a non-metal or metalloid to those atoms.", "Electrons between the atoms, as in an electride, count as an atom's unless the density has a maximum there.", "The values leave out spin–orbit coupling.", "The remaining notes are on the crystal's structure and ground state.", "r²SCAN can give a metal moments that are too large, or that the real one lacks, and can choose the wrong order."], "values": {"mean_charges_e": {"Ni": 0.07, "Au": -0.59}, "mean_basin_volumes_Å3": {"Ni": 10.7, "Au": 16.7}}, "structure": {"cell": {"a": 7.58, "c": 3.547}, "sites": [["Ni", "8h", 0.325, 0.325, 0], ["Ni", "8i", 0.3408, 0, 0], ["Au", "2a", 0, 0, 0]], "relaxed_in": "r²SCAN", "starting_structure": "a guess, made by putting other elements into a known structure and scaling its cell"}, "ground_state": {"method": "r²SCAN", "program": "our DFT code", "energy_above_hull_meV_per_atom": 59, "magnetic_order": "ferromagnetic"}, "run_times": {"this_property": ["Our DFT code, r²SCAN single point with Bader charges (9 atoms, 1,029 k-points, spin-polarised): 2.4 min on 4 vCPUs (AMD EPYC)."]}}